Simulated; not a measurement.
{"material": "Pm-3m PrCd(100) on P4/nmm SrTiN₂(001)", "family": "metals on semiconductors and insulators", "design": {"substrate": "SrTiN2", "film": "PrCd", "fit": 1}, "method": "One abrupt interface between two stoichiometric slabs in vacuum, at 0 K, with the film strained to the substrate. Indices are on the axes of each space group's standard setting. Each crystal was relaxed beforehand in r²SCAN+rVV10 in VASP. The learned potential PET-MAD ranked its faces and endings, and with D3 chose the arrangement, and but for magnetic metals and some other magnets set the film's thinning and inner displacements and each slab's far face, which DFT holds as they are. r²SCAN+rVV10 in our DFT code (PAW, 480 eV, dipole correction) relaxed up to 6 Å on each side of the interface, and the same atoms of each slab alone, for up to three pairs of endings. The values are those of the pair with the highest work of separation less the cost of its two cuts, which is the potential's less what the bare slabs gain in DFT. Band edges are those of the unstrained bulk crystals in HSE06, plus any spin–orbit shift from r²SCAN in VASP, lined up by the atoms' potentials in each slab's middle, and followed to the interface along any field there.", "check_against_measurements": {"summary": "The barriers were compared with published measurements on 249 pairs, whatever face was measured and with a pair's two barriers related by its measured gap, and were 0.45 eV off for electrons and 0.53 for holes (root mean square), with the largest misses on wide gaps. Their differences between two substrates under one metal beat predicting none, though for electrons only narrowly without the gaps of over 5 eV, but those between two metals on one substrate didn't: they were 0.44 eV off against 0.38, though 70% of those measured at 0.2 eV or more had the right sign. The works were compared with those of 62 pairs, mostly from liquid drops on ceramics or glass and then raised by 28% (the median by which the solid metals' calculated surface energies exceed their liquids' measured surface tensions), and were 0.76 J/m² too high on average, most of all on nitrides, SiC and diamond, and their differences were worse than predicting none (1.04 against 0.54 J/m²). The dipole is unchecked. Where two metals' barriers were calculated to differ by 0.65 eV or more, the measured difference was typically a third of that, so a ranking of metals is the calculation's, and may not hold in real contacts. The 25 electron barriers that were calculated at 0.6 eV or less, with 1.5 eV or more for holes, were 0.5 eV too low on average. About a fifth of the library was added after this comparison: most of its magnets, ordered alloys and semimetals, every crystal of over 24 atoms, and those with Pr, Nd or a noble gas. Eleven electron barriers with those metals, seven of them Cr's, were then 0.77 eV off, or 0.43 without Cr on BN, which was 2.2 eV too low. Three more were stopped unfinished.", "properties": {"electron barrier": {"bar": "missed, with an error in a change of substrate of 0.63 eV, against a bar of 0.40 and 1.31 for predicting no change", "least_change_taken_as_resolved": "0.65 eV"}, "hole barrier": {"bar": "missed, with an error in a change of substrate of 0.80 eV, against a bar of 0.40 and 1.71 for predicting no change", "least_change_taken_as_resolved": "0.8 eV"}}, "failed": {"a barrier's change between two metals on one substrate": "an error of 0.44 eV, against a bar of 0.40 and 0.38 for predicting no change", "work of separation": "an error in a change of 1.04 J/m², against a bar of 0.45 and 0.54 for predicting no change"}}, "known_limit": "Against measurements of liquid metals on crystals with a gap, this method's works of separation did worse than predicting no change. They are those of ideal, clean faces, and can be many times the measured ones, above all on diamond, SiC and nitrides.", "warnings": ["The 4f electrons of Pr are held in the core, as for a trivalent atom, by pslibrary's PAW files with an added f projector that was set by agreement with VASP.", "Nothing tests how far the two crystals would react in time, or whether this interface could be grown. Other faces, endings or oxygen contents can give very different values."], "caution": "Some of these results are doubtful; see the notes after them.", "substrate": {"formula": "SrTiN2", "space_group": "P4/nmm", "lattice_lengths_A": [3.877, 3.877, 7.692], "face": "(001)", "cells_in_the_ending": 1, "outer_planes_before_relaxing": "SrN, Ti at 1.9 Å, N₂ at 2.6 Å", "on_the_relaxed_bare_face": "each element's outermost atom lies at a depth of 0.0 Å for Sr, 0.1 Å for N and 1.9 Å for Ti", "hse06_gap_eV": 1.92, "r2scan_rvv10_gap_without_spin_orbit_coupling_eV": 1.15, "spin_orbit_coupling_included": true, "bare_ionisation_energy_eV": 3.2, "bare_electron_affinity_eV": 1.29}, "film": {"formula": "PrCd", "space_group": "Pm-3m", "lattice_lengths_A": [3.85, 3.85, 3.85], "face": "(100)", "cells_in_the_ending": 1, "outer_planes_before_relaxing": "Pr, Cd at 1.9 Å", "on_the_relaxed_bare_face": "each element's outermost atom lies at a depth of 0.0 Å for Pr and 1.8 Å for Cd", "note": "The lattice lengths are the unstrained crystal's, and the bare levels the strained film's.", "bare_work_function_eV": 2.86}, "fit": "1 cell of PrCd(100) on 1 of SrTiN₂(001), with [001] along [100], in 15.0 Å² and 30 atoms; the film is strained by +0.7% and +0.7% in the plane and −1.4% along its normal", "values": {"electron_barrier_eV": -0.17, "hole_barrier_eV": 2.09, "work_of_separation_J_per_m2": 1.76, "shortest_distance_across_A": 2.48, "interface_dipole_eV": 1.74}, "standard_errors": {"electron_barrier_eV": 0.2, "hole_barrier_eV": 0.2, "interface_dipole_eV": 0.2}, "definitions": {"electron_barrier_eV": "The substrate's conduction edge less the Fermi level.", "hole_barrier_eV": "The Fermi level less the substrate's valence edge.", "work_of_separation_J_per_m2": "The energy to part the interface into two relaxed slabs, with the film still strained.", "shortest_distance_across_A": "The shortest distance between an atom of the substrate and one of the film.", "interface_dipole_eV": "How far joining raises the film's levels against the substrate's, from where a common vacuum level puts them.", "standard_errors": "Rough allowances for tied endings, a field in a slab, charge in r²SCAN's bands or a semimetal's gap on the k-mesh. They aren't statistical, and leave out the method's own error."}, "search": ["the learned potential PET-MAD, with D3's dispersion, relaxed 32 placings of 2 pairs of endings, and has a work of separation of 1.62 J/m² for this one", "SrTiN₂ ends, before relaxing and in one cell of its face, in SrN, Ti at 1.9 Å, N₂ at 2.6 Å", "PrCd ends, before relaxing and in one cell of its face, in Pr, Cd at 1.9 Å", "the potential has no spin, and was given La in place of Pr"], "other_endings": ["in the same DFT with PrCd ending in Cd, Pr at 1.9 Å, which ranks 0.40 J/m² behind: electron barrier 0.38 eV, hole barrier 1.54 eV, dipole +2.29 eV and work of separation 1.38 J/m², with a bare work function of 3.96 eV for PrCd and Cd–N nearest across (its joined cell's furthest atom, of Cd, moved 0.14 Å; less sure, for charge in r²SCAN's own bands)"], "bonding": "shortest distance across 2.48 Å (Pr–N, the film's atom first); contacts within 1.17 times their covalent radii and 0.7 Å of both atoms' shortest: Pr–N 6.7 per nm² at 2.48 Å", "structure": {"cell_A": [[3.877, 0.0, 0.0], [0.0, 3.877, 0.0], [0.0, 0.0, 46.08]], "symbols": "Sr N Ti N N Ti N Sr Sr N Ti N N Ti N Sr Sr N Ti N N Ti N Sr Cd Pr Cd Pr Cd Pr", "substrate_atoms": 24, "positions_from_the_learned_potential_A": [[0.01, 1.94, 6.65], [1.94, 0.0, 6.81], [1.94, 0.0, 8.63], [3.87, 0.0, 9.29], [1.93, 1.94, 9.29], [3.88, 1.94, 9.94], [0.0, 1.94, 11.77], [1.94, 0.0, 11.88], [0.0, 1.94, 14.37], [1.94, 0.0, 14.48], [1.94, 0.0, 16.3], [0.0, 0.0, 16.97], [1.94, 1.94, 16.97], [0.0, 1.94, 17.64], [0.0, 1.94, 19.46], [1.94, 0.0, 19.57], [0.0, 1.94, 22.06], [1.94, 0.0, 22.17], [1.94, 0.0, 23.99], [3.88, 0.0, 24.69], [1.94, 1.94, 24.69], [0.0, 1.94, 25.33], [0.0, 1.94, 27.19], [1.95, 0.0, 27.15], [1.96, 3.86, 39.43], [0.01, 1.92, 37.58], [1.96, 3.87, 35.6], [0.02, 1.93, 33.62], [1.96, 3.87, 31.5], [0.02, 1.93, 29.68]], "relaxed_positions_A": [[0.01, 1.94, 6.65], [1.94, 0.0, 6.81], [1.94, 0.0, 8.63], [3.87, 0.0, 9.29], [1.93, 1.94, 9.29], [3.88, 1.94, 9.94], [0.0, 1.94, 11.77], [1.94, 0.0, 11.88], [0.0, 1.94, 14.37], [1.94, 0.0, 14.48], [1.94, 0.0, 16.3], [0.0, 0.0, 16.97], [1.94, 1.94, 16.97], [0.0, 1.94, 17.64], [0.0, 1.94, 19.46], [1.94, 0.0, 19.57], [0.0, 1.94, 22.06], [1.94, 0.0, 22.17], [1.94, -0.0, 23.99], [3.88, -0.0, 24.68], [1.94, 1.94, 24.68], [0.0, 1.94, 25.31], [0.0, 1.94, 27.17], [1.94, -0.0, 27.14], [1.95, 3.86, 39.24], [0.01, 1.92, 37.39], [1.95, 3.87, 35.41], [0.01, 1.94, 33.46], [1.95, 3.88, 31.49], [0.01, 1.94, 29.65]], "largest_force_eV_per_A": 0.028}, "notes_on_the_results": {"warnings": ["The Fermi level has reached r²SCAN's own conduction band, whose carriers hold it back, so the barriers are less sure. The edges are read just behind the relaxed atoms.", "A negative barrier's size isn't reliable, since the edges were corrected after the charge had settled, and the k-mesh misses the band's extremum. It means that there is little or no barrier, and that the other is about the gap."]}, "run_times": ["structure search with the learned potential PET-MAD and D3 (30 atoms): 79 s on 16 vCPUs (AMD EPYC).", "r²SCAN+rVV10 potentials and edges of a bulk crystal in our DFT code (8 atoms): 14 s on 16 vCPUs (AMD EPYC).", "HSE06 band edges of a bulk crystal in our DFT code (8 atoms): 4 s on 16 vCPUs (AMD EPYC).", "r²SCAN+rVV10 relaxation of a slab in our DFT code, 4 runs (6 to 30 atoms): 18 to 408 s each on 16 vCPUs (AMD EPYC, Intel Xeon).", "r²SCAN+rVV10 single point of a slab in our DFT code, 2 runs (24 to 30 atoms): 26 to 74 s each on 16 vCPUs (Intel Xeon).", "r²SCAN+rVV10 relaxation of a slab in our DFT code (24 atoms): 18 s on 16 vCPUs (AMD EPYC).", "r²SCAN+rVV10 single point of a slab in our DFT code, 3 runs (6 to 30 atoms): 32 to 125 s each on 16 vCPUs (AMD EPYC, Intel Xeon)."]}